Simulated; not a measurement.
{"reaction": "Sc(MeCp)3 + CH3OH → Sc(CH3O)(MeCp)2 + MeCpH", "what": "Protolysis in the gas: the CH3O of CH3OH takes the place of MeCp on Sc, and that leaves with its H.", "abbreviations": {"MeCpH": "1-methylcyclopentadiene, C6H8", "MeCp": "methylcyclopentadienyl, C6H7"}, "about": "One reaction of two uncharged molecules in the gas. The first is a precursor for atomic layer or chemical vapour deposition, a fragment of one or the product of its earlier exchanges, and the other a co-reactant, etchant, by-product or radical that it may meet. Such reactions run where doses overlap, and are only analogues of those on a surface. The reaction was listed by rule, so the same pair may react faster in another way, and its molecules may never have been made. Each is taken as a monomer, though some, such as BH3 and many of Al's, dimerise. Formulas show which atoms are joined, and no multiple bonds.", "method": {"program": "PySCF 2.15.1, in Gaussian basis sets with density fitting. Elements beyond Kr have scalar-relativistic core potentials, and lighter ones no relativity.", "search": "The learned potential OrbMol-v2 searched each molecule's shapes, conformers and spins. It sought the path from random guesses with the bonds half made, and by drawing the free molecules together, and followed each saddle down on both sides. Isomers of one complex are taken to interconvert freely.", "structures": "The lowest few forms of each molecule and the lowest path's saddles were relaxed in ωB97X-D3(BJ), in def2-TZVP with def2-SVP on C and H. So were that path's intermediates, and the reactants' complex and the deepest one where the potential binds them by over 34 kJ/mol, in one whole spin. That functional also gave the harmonic vibrations (by finite differences), the dipoles, the Mayer bond orders and the Hirshfeld charges, whose free atoms are spherical, spin-restricted Hartree–Fock ones.", "energies": "Single points on those structures in def2-TZVPD, with no counterpoise correction. ωB97M-V is the main method, and each molecule has the spin that is lowest in it. Open shells are unrestricted, and so is a singlet saddle, pair's complex or molecule with a partly filled d shell, where ωB97X-D3(BJ) finds that lower. Those states were tested for stability only in that functional, from which the others start. The d⁰ molecules of Cr, Ru and Os were tested too, unless a doubt says otherwise, but are taken as open shells only where all four functionals prefer that by 8 kJ/mol or more, since exact exchange favours it. Other singlet molecules are restricted and untested. r²SCAN has no exact exchange, and usually puts barriers too low. Spin–orbit coupling is left out, but for the levels of free O, OH and halogen atoms, which are from separate first-order PBE0 runs in our DFT code.", "thermal_terms": "Ideal gases at 1 bar, of rigid rotors with unscaled harmonic vibrations, each in one conformer. The entropy of modes under about 100 cm⁻¹ is damped by Grimme's formula. All the methods share these terms.", "rates": "Transition-state theory from the free reactants over each saddle, with Eckart's tunnelling. That is in series with their meeting, as hard spheres 5 Å across, and with the products' parting, by detailed balance with such a meeting (or for a single product, with its falling apart at kT/h). They're forward rates, in the limit of high pressure, with any complex in a steady state. An error of 10 kJ/mol changes one eightfold at 300 °C. The shared entropies' error can be tenfold too, and isn't in the spread."}, "known_errors": ["Against measurements on small molecules, ωB97M-V missed three of our five marks. Its reaction enthalpies are off by 7 kJ/mol on average (8%) in 27 cases with no transition metal, which passed, and by 20 (24%) in 14 with one, which missed. Its 16 rates of abstraction are off threefold on average, which passed. Its 12 other rates are off twentyfold, and their changes between like cases by 106%, which missed. The worst are its only two of transition metals: Ti(NMe2)4 with NH3 is ten million times too slow, for no known reason, and Fe(CO)4 with H2, which changes spin, 20,000 times too fast. Its 20 activation energies are off by 7 kJ/mol (42%), which missed. In that order CCSD(T), which lacks that Ti case, is off by 6%, 16%, elevenfold, eightfold and 21%. Four more cases have no calculated rate. Nearly all the rates are of silanes and germanes, and none is of Mo, W, Ru, Rh or Ir, nor of an exchange between centres, a silylation, an addition to an oxo or a transfer of O.", "In 47 random cases with a rate, most of them small, a separate search from other random starts gave one over ten times higher in 1 (2%), by 300,000 times, and over ten times lower in 2.", "DFT refines only the potential's lowest saddle for a stage, unless that fails. "], "molecules": {"Sc(MeCp)3": {"spin": "singlet", "reacting_bonds": ["Sc–C 2.50 Å, order 0.35; summed over that group's 5 donor atoms, 1.63"], "charges_e": ["Sc +0.42"], "dipole_D": 0.89, "symmetry_number": 3}, "CH3OH": {"spin": "singlet", "reacting_bonds": ["H–O 0.96 Å, order 0.98"], "dipole_D": 1.78, "symmetry_number": 1}, "Sc(CH3O)(MeCp)2": {"spin": "singlet", "reacting_bonds": ["Sc–O 1.90 Å, order 0.88"], "charges_e": ["Sc +0.48"], "dipole_D": 0.63, "symmetry_number": 1}, "MeCpH": {"spin": "singlet", "reacting_bonds": ["H–C 1.11 Å, order 0.92"], "dipole_D": 0.74, "symmetry_number": 1}}, "reaction_enthalpy_at_298_K_kJ_mol": {"ωB97M-V": -48.5, "PW6B95-D3(BJ)": -33.6, "PBE0-D3(BJ)": -46.6, "r²SCAN-D4": -55.2, "range": "21.6 kJ/mol, 47% of their mean size", "signs": "agree"}, "of_which_zero_point_kJ_mol": -4.8, "reaction_entropy_at_298_K_J_mol_K": 52.2, "ωB97M-V_reaction_free_energy_at_1_bar_kJ_mol": {"100 °C": -67.8, "200 °C": -72.7, "300 °C": -77.5, "400 °C": -82.2}, "paths": [{"whole_spin": "singlet", "tries": 208, "path": "The lowest found. A lower one may exist.", "stages": [{"saddle_between": "the reactants' complex and the products' complex, by descents on the potential, whose saddle is like this one", "imaginary_mode_cm-1": "1216i", "enthalpy_over_the_free_reactants_at_298_K_kJ_mol": {"ωB97M-V": -31.5, "PW6B95-D3(BJ)": -19.5, "PBE0-D3(BJ)": -36.4, "r²SCAN-D4": -48.7, "range": "29.2 kJ/mol, 86% of their mean size", "signs": "agree"}, "of_which_zero_point_kJ_mol": -7.9, "entropy_at_298_K_J_mol_K": -177.5, "parting": ["Sc–C 2.69 Å, order 0.33; summed over that group's 5 donor atoms, 0.56", "H–O 1.30 Å, order 0.33"], "forming": ["Sc–O 2.07 Å, order 0.56", "H–C 1.35 Å, order 0.53"], "charge_on_the_first_reactants_atoms_e": 0.06, "structure_Å": "Sc 0.00 0.00 0.00; C -2.77 1.08 2.01; H -2.25 0.87 2.96; H -3.36 0.19 1.73; H -3.49 1.90 2.20; C -1.80 1.48 0.93; C -2.01 1.35 -0.47; H -2.87 0.87 -0.94; C -0.92 1.97 -1.15; H -0.78 2.01 -2.22; C -0.04 2.46 -0.17; H 0.91 2.98 -0.35; C -0.57 2.16 1.11; H -0.13 2.43 2.07; C 0.19 0.13 -5.00; H 1.13 0.69 -4.87; H -0.61 0.84 -5.23; H 0.32 -0.52 -5.89; C -0.14 -0.69 -3.78; C -1.26 -0.59 -2.99; H -2.09 0.10 -3.16; C -1.14 -1.53 -1.89; H -1.93 -1.75 -1.16; C 0.03 -2.25 -2.07; H 0.39 -3.08 -1.46; C 0.76 -1.66 -3.16; H 1.58 -2.15 -3.68; C 2.98 0.06 1.70; H 3.49 0.00 0.73; H 2.82 1.12 1.95; H 3.66 -0.37 2.47; C 1.68 -0.70 1.66; C 0.50 -0.39 2.39; H 0.39 0.42 3.10; C -0.50 -1.33 2.04; H -1.52 -1.37 2.43; C 0.06 -2.24 1.11; H -0.46 -3.08 0.65; C 1.40 -1.84 0.87; H 2.10 -2.30 0.17; C 2.27 1.14 -1.99; H 2.95 0.73 -2.75; H 2.89 1.68 -1.25; H 1.61 1.88 -2.48; O 1.54 0.11 -1.37; H 1.28 -0.79 -2.27"}], "lowest_complexes_found": [{"what": "the products' complex", "enthalpy_over_the_free_reactants_at_298_K_kJ_mol": {"ωB97M-V": -94.8, "PW6B95-D3(BJ)": -81.4, "PBE0-D3(BJ)": -87.7, "r²SCAN-D4": -98.6, "range": "17.2 kJ/mol, 19% of their mean size", "signs": "agree"}, "entropy_at_298_K_J_mol_K": -133.9, "parting": ["Sc–C 2.90 Å, order 0.16; summed over that group's 5 donor atoms, 0.27", "H–O 2.64 Å, order 0.00"], "forming": ["Sc–O 1.92 Å, order 0.85", "H–C 1.10 Å, order 0.89"], "charge_on_the_first_reactants_atoms_e": 0.22}, {"what": "the reactants' complex", "enthalpy_over_the_free_reactants_at_298_K_kJ_mol": {"ωB97M-V": -58.2, "PW6B95-D3(BJ)": -47.4, "PBE0-D3(BJ)": -58.7, "r²SCAN-D4": -63.7, "range": "16.3 kJ/mol, 29% of their mean size", "signs": "agree"}, "entropy_at_298_K_J_mol_K": -168.8, "parting": ["Sc–C 2.45 Å, order 0.53; summed over that group's 5 donor atoms, 0.79", "H–O 1.00 Å, order 0.79"], "forming": ["Sc–O 2.21 Å, order 0.40", "H–C 1.95 Å, order 0.15"], "charge_on_the_first_reactants_atoms_e": -0.13}]}], "rates": {"°C": [100, 200, 300, 400], "log10_rate_constant_cm3_per_molecule_and_s": {"ωB97M-V": [-11.3, -12.0, -12.4, -12.7], "PW6B95-D3(BJ)": [-13.0, -13.3, -13.5, -13.6], "PBE0-D3(BJ)": [-10.6, -11.5, -12.0, -12.3], "r²SCAN-D4": [-9.5, -10.2, -10.9, -11.4], "range": [3.5, 3.1, 2.6, 2.2]}, "ωB97M-V_log10_chance_per_collision": [-1.9, -2.7, -3.1, -3.4], "ωB97M-V_limited_at_300_°C_by": "a saddle", "ωB97M-V_tunnelling_factor_at_the_highest_saddle": [1.0, 1.0, 1.0, 1.0]}, "doubts": ["Some of these results are doubtful; see the notes after them."], "notes_on_the_results": {"doubts": ["Its highest saddle lies below the free reactants in electronic energy, where transition-state theory overstates the rate. No barrier was sought on the way into the complex before it."]}, "run_times": ["search over shapes, conformers and spins, with the learned potential OrbMol-v2, 2 runs (32 to 40 atoms): 290 to 339 s each on 16 vCPUs (AMD EPYC).", "ωB97X-D3(BJ) relaxations and vibrations, and single points in four functionals, in PySCF, 2 runs (32 to 40 atoms): 8,341 to 10,749 s each on 16 vCPUs (AMD EPYC).", "search over shapes, conformers and spins, with the learned potential OrbMol-v2, 2 runs (6 to 14 atoms): 12 to 27 s each on 4 vCPUs (AMD EPYC).", "ωB97X-D3(BJ) relaxations and vibrations, and single points in four functionals, in PySCF, 2 runs (6 to 14 atoms): 31 to 354 s each on 4 vCPUs (AMD EPYC).", "search for a reaction's path, with the learned potential OrbMol-v2 (46 atoms): 3,253 s on 16 vCPUs (AMD EPYC).", "ωB97X-D3(BJ) saddle search and vibrations, and single points in four functionals, in PySCF (46 atoms): 14,243 s on 32 vCPUs (Intel Xeon).", "ωB97X-D3(BJ) relaxation of a complex, its vibrations, and single points in four functionals, in PySCF, 2 runs (46 atoms): 14,383 to 18,027 s each on 32 vCPUs (AMD EPYC).", "search for a reaction's path, with the learned potential OrbMol-v2 (46 atoms): 2,787 s on 32 vCPUs (AMD EPYC)."]}